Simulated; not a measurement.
{"material": "Fd-3m PrMg₂(100) on I4/mmm BaO₂(001)", "family": "metals on semiconductors and insulators", "design": {"substrate": "BaO2", "film": "PrMg2", "fit": 1}, "method": "One abrupt interface between two stoichiometric slabs in vacuum, at 0 K, with the film strained to the substrate. Indices are on the axes of each space group's standard setting. Each crystal was relaxed beforehand in r²SCAN+rVV10 in VASP. The learned potential PET-MAD ranked its faces and endings, and with D3 chose the arrangement, and but for magnetic metals and some other magnets set the film's thinning and inner displacements and each slab's far face, which DFT holds as they are. r²SCAN+rVV10 in our DFT code (PAW, 480 eV, dipole correction) relaxed up to 6 Å on each side of the interface, and the same atoms of each slab alone, for up to three pairs of endings. The values are those of the pair with the highest work of separation less the cost of its two cuts, which is the potential's less what the bare slabs gain in DFT. Band edges are those of the unstrained bulk crystals in HSE06, plus any spin–orbit shift from r²SCAN in VASP, lined up by the atoms' potentials in each slab's middle, and followed to the interface along any field there.", "check_against_measurements": {"summary": "The barriers were compared with published measurements on 249 pairs, whatever face was measured and with a pair's two barriers related by its measured gap, and were 0.45 eV off for electrons and 0.53 for holes (root mean square), with the largest misses on wide gaps. Their differences between two substrates under one metal beat predicting none, though for electrons only narrowly without the gaps of over 5 eV, but those between two metals on one substrate didn't: they were 0.44 eV off against 0.38, though 70% of those measured at 0.2 eV or more had the right sign. The works were compared with those of 62 pairs, mostly from liquid drops on ceramics or glass and then raised by 28% (the median by which the solid metals' calculated surface energies exceed their liquids' measured surface tensions), and were 0.76 J/m² too high on average, most of all on nitrides, SiC and diamond, and their differences were worse than predicting none (1.04 against 0.54 J/m²). The dipole is unchecked. Where two metals' barriers were calculated to differ by 0.65 eV or more, the measured difference was typically a third of that, so a ranking of metals is the calculation's, and may not hold in real contacts. The 25 electron barriers that were calculated at 0.6 eV or less, with 1.5 eV or more for holes, were 0.5 eV too low on average. About a fifth of the library was added after this comparison: most of its magnets, ordered alloys and semimetals, every crystal of over 24 atoms, and those with Pr, Nd or a noble gas. Eleven electron barriers with those metals, seven of them Cr's, were then 0.77 eV off, or 0.43 without Cr on BN, which was 2.2 eV too low. Three more were stopped unfinished.", "properties": {"electron barrier": {"bar": "missed, with an error in a change of substrate of 0.63 eV, against a bar of 0.40 and 1.31 for predicting no change", "least_change_taken_as_resolved": "0.65 eV"}, "hole barrier": {"bar": "missed, with an error in a change of substrate of 0.80 eV, against a bar of 0.40 and 1.71 for predicting no change", "least_change_taken_as_resolved": "0.8 eV"}}, "failed": {"a barrier's change between two metals on one substrate": "an error of 0.44 eV, against a bar of 0.40 and 0.38 for predicting no change", "work of separation": "an error in a change of 1.04 J/m², against a bar of 0.45 and 0.54 for predicting no change"}}, "known_limit": "Against measurements of liquid metals on crystals with a gap, this method's works of separation did worse than predicting no change. They are those of ideal, clean faces, and can be many times the measured ones, above all on diamond, SiC and nitrides. Our DFT code often warns that a k-mesh, which is shifted off Γ, lacks the crystal's symmetry. For 107 bulk crystals with that warning, the HSE06 gaps were within 0.1 eV of VASP's. Its effect on the slabs is untested.", "warnings": ["The 4f electrons of Pr are held in the core, as for a trivalent atom, by pslibrary's PAW files with an added f projector that was set by agreement with VASP.", "Nothing tests how far the two crystals would react in time, or whether this interface could be grown. Other faces, endings or oxygen contents can give very different values."], "caution": "Some of these results are doubtful; see the notes after them.", "substrate": {"formula": "BaO2", "space_group": "I4/mmm", "lattice_lengths_A": [3.79, 3.79, 6.813], "face": "(001)", "cells_in_the_ending": 1, "outer_planes_before_relaxing": "O, Ba at 0.7 Å, O at 1.5 Å", "on_the_relaxed_bare_face": "each element's outermost atom lies at a depth of 0.0 Å for O and 0.8 Å for Ba", "hse06_gap_eV": 3.86, "r2scan_rvv10_gap_without_spin_orbit_coupling_eV": 2.68, "spin_orbit_coupling_included": true, "bare_ionisation_energy_eV": 5.54, "bare_electron_affinity_eV": 1.68}, "film": {"formula": "PrMg2", "space_group": "Fd-3m", "lattice_lengths_A": [8.689, 8.689, 8.689], "face": "(100)", "cells_in_the_ending": 1, "outer_planes_before_relaxing": "Mg₂, Pr at 1.1 Å, Mg₂ at 2.2 Å", "on_the_relaxed_bare_face": "each element's outermost atom lies at a depth of 0.0 Å for Mg and 1.1 Å for Pr", "note": "The lattice lengths are the unstrained crystal's, and the bare levels the strained film's.", "bare_work_function_eV": 3.6}, "fit": "2 cells of PrMg₂(100) on 5 of BaO₂(001), with [010] along [120], in 71.8 Å² and 126 atoms; the film is strained by −2.5% and −2.5% in the plane and +1.7% along its normal", "values": {"electron_barrier_eV": 0.72, "hole_barrier_eV": 3.13, "work_of_separation_J_per_m2": 5.38, "shortest_distance_across_A": 1.93, "interface_dipole_eV": 1.2}, "standard_errors": {}, "definitions": {"electron_barrier_eV": "The substrate's conduction edge less the Fermi level.", "hole_barrier_eV": "The Fermi level less the substrate's valence edge.", "work_of_separation_J_per_m2": "The energy to part the interface into two relaxed slabs, with the film still strained.", "shortest_distance_across_A": "The shortest distance between an atom of the substrate and one of the film.", "interface_dipole_eV": "How far joining raises the film's levels against the substrate's, from where a common vacuum level puts them."}, "search": ["the learned potential PET-MAD, with D3's dispersion, relaxed 30 placings of 3 pairs of endings, and has a work of separation of 5.03 J/m² for this one", "BaO₂ ends, before relaxing and in one cell of its face, in O, Ba at 0.7 Å, O at 1.5 Å", "PrMg₂ ends, before relaxing and in one cell of its face, in Mg₂, Pr at 1.1 Å, Mg₂ at 2.2 Å", "the potential has no spin, and was given La in place of Pr"], "other_endings": ["in the same DFT with PrMg₂ ending in Mg, Pr at 1.1 Å, Mg₂ at 2.2 Å (the cut goes through a plane of Mg₂, and leaves it partly filled, with Mg), which ranks 2.00 J/m² behind: electron barrier 0.85 eV, hole barrier 3.01 eV, dipole +0.85 eV and work of separation 3.42 J/m², with a bare work function of 3.38 eV for PrMg₂ and Mg–O nearest across (its joined cell's furthest atom, of O, moved 3.62 Å; less sure, for a rearranged joined cell, a rearranged bare slab and the start of a reaction or of mixing)"], "bonding": "shortest distance across 1.93 Å (Mg–O, the film's atom first); contacts within 1.17 times their covalent radii and 0.7 Å of both atoms' shortest: Mg–O 18.1 per nm² at 1.93–2.12 Å, Pr–O 7.0 per nm² at 2.15–2.62 Å", "structure": {"cell_A": [[3.79, 7.581, 0.0], [-7.581, 3.79, 0.0], [0.0, 0.0, 46.08]], "symbols": "O Ba O O Ba O O Ba O O Ba O O Ba O O Ba O O Ba O O Ba O O Ba O O Ba O O Ba O O Ba O O Ba O O Ba O O Ba O O Ba O O Ba O O Ba O O Ba O O Ba O O Ba O O Ba O O Ba O O Ba O O Ba O O Ba O O Ba O O Ba O O Ba O O Ba O Pr Mg Mg Pr Mg Mg Pr Mg Mg Pr Mg Mg Pr Mg Mg Pr Mg Mg Pr Mg Mg Pr Mg Mg Pr Mg Mg Pr Mg Mg Pr Mg Mg Pr Mg Mg", "substrate_atoms": 90, "positions_from_the_learned_potential_A": [[-0.0, 7.57, 6.81], [-1.9, 5.67, 7.57], [-3.8, 3.78, 8.3], [-1.9, 5.69, 10.21], [-3.79, 3.78, 10.95], [-1.9, 5.69, 11.69], [-0.0, 7.58, 13.6], [-1.9, 5.69, 14.35], [-3.79, 3.79, 15.09], [-1.9, 5.69, 17.01], [-3.79, 3.79, 17.75], [-1.9, 5.69, 18.5], [-0.0, 7.58, 20.42], [-1.91, 5.68, 21.22], [-3.84, 3.74, 21.93], [-1.93, 5.73, 23.96], [-3.71, 3.92, 24.7], [-0.67, 7.18, 26.88], [-3.79, 3.78, 6.81], [-1.9, 9.46, 7.57], [-3.8, 7.57, 8.3], [-1.9, 9.48, 10.21], [-3.79, 7.57, 10.95], [-1.9, 9.48, 11.69], [-3.79, 3.79, 13.6], [-1.9, 9.48, 14.35], [-3.79, 7.58, 15.09], [-1.9, 9.48, 17.01], [-3.79, 7.58, 17.75], [-1.9, 9.48, 18.5], [-3.79, 3.79, 20.42], [-1.9, 9.47, 21.0], [-3.82, 7.63, 21.91], [-1.78, 9.41, 25.01], [-3.7, 7.48, 24.49], [-3.39, 2.68, 27.17], [-3.79, 7.57, 6.81], [-5.69, 5.67, 7.57], [3.78, 7.57, 8.3], [-5.69, 5.69, 10.21], [3.79, 7.57, 10.95], [-5.69, 5.69, 11.69], [-3.79, 7.58, 13.6], [-5.69, 5.69, 14.35], [-7.58, 3.79, 15.09], [-5.69, 5.69, 17.01], [0.0, 0.0, 17.75], [-5.69, 5.69, 18.5], [-3.79, 7.58, 20.42], [-5.67, 5.68, 21.02], [-7.55, 3.8, 21.92], [-5.83, 5.73, 24.88], [-3.68, 11.3, 24.59], [-3.99, 5.85, 27.1], [-3.79, 11.36, 6.81], [1.89, 5.67, 7.57], [-0.01, 3.78, 8.3], [1.89, 5.69, 10.21], [-0.0, 3.78, 10.95], [1.9, 5.69, 11.69], [3.79, 7.58, 13.6], [1.9, 5.69, 14.35], [0.0, 3.79, 15.09], [1.9, 5.69, 17.01], [0.0, 3.79, 17.75], [1.9, 5.69, 18.5], [3.79, 7.58, 20.42], [1.89, 5.68, 21.06], [0.03, 3.73, 21.9], [1.98, 5.65, 23.95], [-0.05, 3.85, 24.39], [1.86, 5.71, 25.44], [-0.0, 3.78, 6.81], [-1.9, 1.88, 7.57], [-0.01, 7.57, 8.3], [-1.9, 1.9, 10.21], [-0.0, 7.57, 10.95], [-1.9, 1.9, 11.69], [-0.0, 3.79, 13.6], [-1.9, 1.9, 14.35], [0.0, 7.58, 15.09], [-1.9, 1.9, 17.01], [0.0, 7.58, 17.75], [-1.9, 1.9, 18.5], [-0.0, 3.79, 20.42], [-1.88, 1.91, 21.0], [0.05, 7.66, 21.89], [-1.64, 1.87, 24.98], [0.05, 7.58, 24.35], [0.16, 3.57, 27.28], [-4.8, 6.62, 39.27], [-1.48, 6.14, 38.47], [-0.54, 3.33, 38.48], [-3.85, 3.79, 37.38], [-0.53, 8.05, 36.24], [-3.37, 7.1, 36.24], [-1.0, 4.74, 35.1], [-3.37, 2.37, 34.04], [-4.32, 5.21, 34.04], [-1.95, 7.58, 32.93], [-2.4, 4.2, 31.92], [0.52, 5.13, 31.83], [-4.71, 6.62, 30.76], [-1.41, 6.17, 30.14], [-0.37, 3.34, 29.4], [-3.9, 4.12, 28.72], [-1.16, 9.14, 26.85], [-2.42, 6.75, 27.67], [0.89, 8.52, 39.27], [-7.16, 4.24, 38.47], [-2.44, 9.02, 38.48], [1.84, 5.69, 37.38], [-6.22, 6.16, 36.24], [-1.48, 1.42, 36.24], [-2.9, 10.42, 35.1], [-5.26, 8.05, 34.04], [1.37, 7.11, 34.04], [-0.05, 1.89, 32.93], [-4.31, 10.0, 31.78], [-5.3, 3.33, 31.83], [0.98, 8.57, 30.71], [-7.31, 4.18, 29.21], [-2.46, 9.0, 29.68], [0.96, 5.79, 27.6], [-5.93, 6.01, 26.84], [-1.52, 2.14, 26.93]], "relaxed_positions_A": [[-0.0, 7.57, 6.81], [-1.9, 5.67, 7.57], [-3.8, 3.78, 8.3], [-1.9, 5.69, 10.21], [-3.79, 3.78, 10.95], [-1.9, 5.69, 11.69], [0.0, 7.58, 13.6], [-1.9, 5.69, 14.35], [-3.79, 3.79, 15.09], [-1.9, 5.69, 17.01], [-3.79, 3.79, 17.75], [-1.9, 5.69, 18.5], [0.0, 7.58, 20.42], [-1.9, 5.67, 21.34], [-3.85, 3.72, 21.91], [-1.94, 5.67, 23.92], [-3.74, 3.94, 24.78], [-0.63, 6.91, 26.86], [-3.79, 3.78, 6.81], [-1.9, 9.46, 7.57], [-3.8, 7.57, 8.3], [-1.9, 9.48, 10.21], [-3.79, 7.57, 10.95], [-1.9, 9.48, 11.69], [-3.79, 3.79, 13.6], [-1.9, 9.48, 14.35], [-3.79, 7.58, 15.09], [-1.9, 9.48, 17.01], [-3.79, 7.58, 17.75], [-1.9, 9.48, 18.5], [-3.79, 3.79, 20.42], [-1.91, 9.48, 21.04], [-3.76, 7.6, 21.89], [-1.78, 9.38, 25.07], [-3.83, 7.7, 24.47], [-3.42, 2.47, 27.29], [-3.79, 7.57, 6.81], [-5.69, 5.67, 7.57], [3.78, 7.57, 8.3], [-5.69, 5.69, 10.21], [3.79, 7.57, 10.95], [-5.69, 5.69, 11.69], [-3.79, 7.58, 13.6], [-5.69, 5.69, 14.35], [-7.58, 3.79, 15.09], [-5.69, 5.69, 17.01], [0.0, 0.0, 17.75], [-5.69, 5.69, 18.5], [-3.79, 7.58, 20.42], [-5.65, 5.7, 21.12], [-7.49, 3.85, 21.9], [-5.84, 5.69, 24.78], [-3.74, 11.28, 24.55], [-4.01, 5.52, 27.08], [-3.79, 11.36, 6.81], [1.89, 5.67, 7.57], [-0.01, 3.78, 8.3], [1.89, 5.69, 10.21], [-0.0, 3.78, 10.95], [1.9, 5.69, 11.69], [3.79, 7.58, 13.6], [1.9, 5.69, 14.35], [0.0, 3.79, 15.09], [1.9, 5.69, 17.01], [0.0, 3.79, 17.75], [1.9, 5.69, 18.5], [3.79, 7.58, 20.42], [1.89, 5.7, 21.24], [-0.0, 3.69, 21.89], [1.93, 5.78, 23.72], [0.04, 3.96, 24.46], [2.15, 4.46, 26.45], [-0.0, 3.78, 6.81], [-1.9, 1.88, 7.57], [-0.01, 7.57, 8.3], [-1.9, 1.9, 10.21], [-0.0, 7.57, 10.95], [-1.9, 1.9, 11.69], [0.0, 3.79, 13.6], [-1.9, 1.9, 14.35], [0.0, 7.58, 15.09], [-1.9, 1.9, 17.01], [0.0, 7.58, 17.75], [-1.9, 1.9, 18.5], [0.0, 3.79, 20.42], [-1.88, 1.91, 21.08], [-0.02, 7.72, 21.87], [-1.66, 1.83, 24.97], [0.08, 7.51, 24.35], [-0.05, 3.18, 27.55], [-5.02, 6.38, 39.54], [-1.7, 5.89, 38.75], [-0.76, 3.09, 38.75], [-4.07, 3.55, 37.65], [-0.75, 7.81, 36.51], [-3.6, 6.86, 36.51], [-1.22, 4.49, 35.38], [-3.59, 2.13, 34.31], [-4.54, 4.97, 34.31], [-2.17, 7.34, 33.21], [-2.6, 3.95, 32.09], [0.28, 4.93, 32.04], [-4.91, 6.46, 31.24], [-1.67, 5.98, 30.25], [-0.49, 3.07, 29.53], [-4.07, 3.96, 28.74], [-1.15, 8.91, 26.87], [-2.4, 6.47, 27.55], [0.66, 8.28, 39.54], [-7.38, 4.0, 38.75], [-2.66, 8.77, 38.75], [1.61, 5.44, 37.65], [-6.44, 5.91, 36.51], [-1.7, 1.17, 36.51], [-3.12, 10.18, 35.38], [-5.49, 7.81, 34.31], [1.15, 6.86, 34.31], [-0.27, 1.65, 33.21], [-4.49, 9.74, 32.01], [-5.49, 3.09, 31.96], [0.82, 8.29, 31.0], [-7.54, 3.9, 29.47], [-2.63, 8.7, 29.76], [1.0, 5.56, 27.88], [-5.8, 6.33, 26.7], [-1.57, 2.03, 26.91]], "largest_force_eV_per_A": 0.043}, "notes_on_the_results": {"warnings": ["The joined cell has rearranged, moving an atom of O in BaO₂ by 3.2 Å and an atom of Mg in PrMg₂ by 1.4 Å, and another search could end elsewhere.", "The crystals have begun to react or mix, and the values include that. These atoms have lost at least half of their shortest bonds to their own crystal, and are bonded to the other: 8 O of BaO₂ (from O to Mg)."]}, "run_times": ["structure search with the learned potential PET-MAD and D3 (126 atoms): 397 s on 16 vCPUs (AMD EPYC).", "r²SCAN+rVV10 potentials and edges of a bulk crystal in our DFT code (3 atoms): 4 s on 16 vCPUs (Intel Xeon).", "HSE06 band edges of a bulk crystal in our DFT code (3 atoms): 8 s on 16 vCPUs (AMD EPYC).", "r²SCAN+rVV10 relaxation of a slab in our DFT code, 6 runs (36 to 126 atoms): 34 to 625 s each on 16 vCPUs (AMD EPYC, Intel Xeon).", "r²SCAN+rVV10 single point of a slab in our DFT code, 5 runs (36 to 126 atoms): 31 to 388 s each on 16 vCPUs (AMD EPYC)."]}